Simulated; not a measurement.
{"material": "R-3m KLaTe₂(10-11) on P4₂/mnm MnO₂(100)", "family": "junctions of semiconductors and insulators", "design": {"substrate": "MnO2", "film": "KLaTe2", "fit": 1}, "method": "One abrupt interface between two stoichiometric slabs in vacuum, at 0 K, with the film strained to the substrate. Indices are on the axes of each space group's standard setting. Each crystal was relaxed beforehand in r²SCAN+rVV10 in VASP. The learned potential PET-MAD ranked its faces and endings, and with D3 chose the arrangement, and but for magnetic metals and some other magnets set the film's thinning and inner displacements and each slab's far face, which DFT holds as they are. r²SCAN+rVV10 in our DFT code (PAW, 480 eV, dipole correction) relaxed up to 6 Å on each side of the interface, and the same atoms of each slab alone, for up to three pairs of endings. The values are those of the pair with the highest work of separation less the cost of its two cuts, which is the potential's less what the bare slabs gain in DFT. Band edges are those of the unstrained bulk crystals in HSE06, plus any spin–orbit shift from r²SCAN in VASP, lined up by the atoms' potentials in each slab's middle, and followed to the interface along any field there.", "check_against_measurements": {"summary": "The valence offsets were compared with published measurements on 103 pairs, whatever face was measured, and the conduction offsets on 40, many of them derived from measured gaps. They were 0.91 and 0.93 eV off (root mean square). Half of the valence offsets were within 0.38 eV, but 19 missed by over 1 eV, and the worst by 3.9 eV. Sorted afterwards, those with a face that is said to be made neutral by a partly filled plane, or with a warning of a field, did no better than predicting no change, and those with a gap of over 6 eV were about 1.2 eV off. The work and the dipole are unchecked. About a fifth of the library was added after this comparison: most of its magnets, ordered alloys and semimetals, every crystal of over 24 atoms, and those with Pr, Nd or a noble gas.", "properties": {"valence offset": {"bar": "missed, with a mean error in a change of 0.92 eV, against a bar of 0.35 and 1.76 for predicting no change", "least_change_taken_as_resolved": "0.95 eV"}, "conduction offset": {"bar": "missed, with a mean error in a change of 0.70 eV, against a bar of 0.35 and 1.42 for predicting no change", "least_change_taken_as_resolved": "0.95 eV"}}}, "known_limit": "Our DFT code often warns that a k-mesh, which is shifted off Γ, lacks the crystal's symmetry. For 107 bulk crystals with that warning, the HSE06 gaps were within 0.1 eV of VASP's. Its effect on the slabs is untested.", "warnings": ["HSE06 can miss a magnet's gap by over 1 eV. It makes those of iron(III)'s and chromium(III)'s oxides too wide, and those of manganese(II)'s compounds too narrow.", "Nothing tests how far the two crystals would react in time, or whether this interface could be grown. Other faces, endings or oxygen contents can give very different values."], "caution": "Some of these results are doubtful; see the notes after them.", "substrate": {"formula": "MnO2", "space_group": "P4_2/mnm", "lattice_lengths_A": [4.381, 4.381, 2.862], "face": "(100)", "cells_in_the_ending": 1, "outer_planes_before_relaxing": "O, Mn at 0.9 Å, O at 1.7 Å, O at 2.2 Å", "on_the_relaxed_bare_face": "each element's outermost atom lies at a depth of 0.0 Å for O and 0.9 Å for Mn", "space_group_note": "The group is that without the spins. The cell was relaxed in a magnetic order of lower symmetry.", "hse06_gap_eV": 1.77, "r2scan_rvv10_gap_without_spin_orbit_coupling_eV": 0.38, "spin_orbit_coupling_included": false, "bare_ionisation_energy_eV": 8.59, "bare_electron_affinity_eV": 6.82}, "film": {"formula": "KLaTe2", "space_group": "R-3m", "lattice_lengths_A": [4.692, 4.692, 24.261], "face": "(10-11)", "cells_in_the_ending": 2, "outer_planes_before_relaxing": "K, Te₂ at 1.0 Å, La₂ at 2.0 Å", "on_the_relaxed_bare_face": "each element's outermost atom lies at a depth of 0.0 Å for K, 0.8 Å for Te and 2.1 Å for La", "note": "The lattice lengths are the unstrained crystal's, and the bare levels the strained film's.", "hse06_gap_eV": 1.96, "r2scan_rvv10_gap_without_spin_orbit_coupling_eV": 1.93, "spin_orbit_coupling_included": true, "bare_ionisation_energy_eV": 4.56, "bare_electron_affinity_eV": 2.6}, "fit": "2 cells of KLaTe₂(10-11) on 6 of MnO₂(100), with [01-1-1] along [001], in 75.2 Å² and 220 atoms; the film is strained by +1.2% and −3.4% in the plane and +0.8% along its normal", "values": {"valence_offset_eV": 0.94, "conduction_offset_eV": 1.13, "work_of_separation_J_per_m2": 1.43, "shortest_distance_across_A": 2.14, "interface_dipole_eV": -3.09, "alignment": "staggered (type II), with the lower conduction edge in MnO₂ and the higher valence edge in KLaTe₂"}, "standard_errors": {}, "definitions": {"valence_offset_eV": "The film's valence edge less the substrate's.", "conduction_offset_eV": "The film's conduction edge less the substrate's.", "work_of_separation_J_per_m2": "The energy to part the interface into two relaxed slabs, with the film still strained.", "shortest_distance_across_A": "The shortest distance between an atom of the substrate and one of the film.", "interface_dipole_eV": "How far joining raises the film's levels against the substrate's, from where a common vacuum level puts them."}, "search": ["the learned potential PET-MAD, with D3's dispersion, relaxed 32 placings, and has a work of separation of 0.60 J/m² for this one", "MnO₂ ends, before relaxing and in one cell of its face, in O, Mn at 0.9 Å, O at 1.7 Å, O at 2.2 Å", "KLaTe₂(10-11) is made neutral by a partly filled outer plane, and ends, before relaxing and in 2 cells of its face, in K, Te₂ at 1.0 Å, La₂ at 2.0 Å", "the potential has no spin, and was given Ge in place of Mn"], "other_endings": [], "bonding": "shortest distance across 2.14 Å (La–O, the film's atom first); contacts within 1.17 times their covalent radii and 0.7 Å of both atoms' shortest: La–O 5.3 per nm² at 2.14–2.46 Å, Te–O 1.3 per nm² at 2.15 Å, K–O 8.0 per nm² at 2.57–3.06 Å, K–Mn 2.7 per nm² at 2.75–3.12 Å, Te–Mn 1.3 per nm² at 2.86 Å", "magnetism": ["bulk MnO₂ is antiferromagnetic, with 2.7 µB on Mn, which came lowest from 7 collinear starts in VASP's r²SCAN before it was relaxed, by 5 meV for each magnetic atom; longer and non-collinear orders weren't tried, and the real crystal's may differ", "in our DFT code's spheres, which differ from VASP's, its magnetic atoms nearest the interface have 2.4 to 3.1 µB on Mn, against 2.4 µB on Mn at the bare face; inside the slab they have 2.4 µB on Mn", "MnO₂'s cells are counted as magnetic ones, and its slab's moments needn't cancel", "with spins started as in the bulk, the joined cell has 4.0 µB, and its parts 0.0"], "moments_of_the_structures_atoms_bohr_magnetons": [-0.03, -2.41, -0.03, 0.04, 2.38, 0.05, -0.04, -2.4, -0.05, 0.05, 2.4, 0.05, -0.05, -2.39, -0.05, 0.05, 2.4, 0.05, -0.05, -2.39, -0.05, 0.04, 2.4, 0.03, -0.06, -2.28, 0.01, 0.03, 2.41, 0.01, -0.03, -2.41, -0.03, 0.04, 2.38, 0.05, -0.04, -2.4, -0.05, 0.05, 2.4, 0.05, -0.05, -2.39, -0.05, 0.05, 2.4, 0.05, -0.05, -2.39, -0.04, 0.04, 2.4, 0.03, -0.06, -2.29, -0.05, 0.03, 2.88, 0.01, -0.03, -2.41, -0.03, 0.04, 2.38, 0.05, -0.04, -2.4, -0.05, 0.05, 2.4, 0.05, -0.05, -2.39, -0.05, 0.05, 2.4, 0.05, -0.05, -2.39, -0.05, 0.05, 2.42, 0.04, -0.05, -2.31, -0.02, 0.02, 3.07, 0.02, -0.03, -2.41, -0.03, 0.04, 2.38, 0.05, -0.04, -2.4, -0.05, 0.05, 2.4, 0.05, -0.05, -2.39, -0.05, 0.05, 2.4, 0.05, -0.05, -2.39, -0.05, 0.04, 2.39, 0.03, -0.05, -2.28, -0.03, 0.03, 3.06, 0.03, -0.03, -2.41, -0.03, 0.04, 2.38, 0.05, -0.04, -2.4, -0.05, 0.05, 2.4, 0.05, -0.05, -2.39, -0.05, 0.05, 2.4, 0.05, -0.05, -2.39, -0.04, 0.05, 2.41, 0.04, -0.05, -2.31, -0.04, 0.04, 3.05, 0.03, -0.03, -2.41, -0.03, 0.04, 2.38, 0.05, -0.04, -2.4, -0.05, 0.05, 2.4, 0.05, -0.05, -2.39, -0.05, 0.05, 2.4, 0.05, -0.05, -2.39, -0.05, 0.05, 2.41, 0.04, -0.05, -2.33, 0.02, 0.04, 2.41, 0.04, -0.0, -0.0, -0.0, 0.0, 0.0, -0.0, 0.0, 0.0, 0.0, -0.0, 0.0, 0.0, 0.0, 0.0, 0.0, -0.0, 0.0, -0.0, 0.0, 0.0, 0.0, 0.0, 0.0, 0.0, 0.0, -0.0, 0.0, 0.0, 0.0, -0.01, 0.0, -0.0, 0.0, 0.0, 0.0, 0.0, 0.02, -0.0, 0.04, 0.01], "structure": {"cell_A": [[-8.587, 0.0, 0.0], [-2.862, -8.762, 0.0], [0.0, 0.0, 56.0]], "symbols": "O Mn O O Mn O O Mn O O Mn O O Mn O O Mn O O Mn O O Mn O O Mn O O Mn O O Mn O O Mn O O Mn O O Mn O O Mn O O Mn O O Mn O O Mn O O Mn O O Mn O O Mn O O Mn O O Mn O O Mn O O Mn O O Mn O O Mn O O Mn O O Mn O O Mn O O Mn O O Mn O O Mn O O Mn O O Mn O O Mn O O Mn O O Mn O O Mn O O Mn O O Mn O O Mn O O Mn O O Mn O O Mn O O Mn O O Mn O O Mn O O Mn O O Mn O O Mn O O Mn O O Mn O O Mn O O Mn O O Mn O O Mn O O Mn O O Mn O O Mn O K Te Te La La Te Te K K Te Te La La Te Te K K Te Te La La Te Te K K Te Te La La Te Te K K Te Te La La Te Te K", "substrate_atoms": 180, "positions_from_the_learned_potential_A": [[-8.59, -1.59, 6.77], [-7.16, -2.12, 7.75], [-8.59, -3.19, 8.52], [-7.16, -0.93, 9.14], [-8.59, -4.38, 9.95], [-7.16, -3.53, 10.8], [-8.59, -1.34, 11.31], [-7.16, -2.19, 12.17], [-8.59, -3.05, 13.02], [-7.16, -0.86, 13.5], [-8.59, -4.38, 14.36], [-7.16, -3.52, 15.21], [-8.59, -1.33, 15.69], [-7.16, -2.19, 16.55], [-8.59, -3.05, 17.4], [-7.16, -0.86, 17.88], [-8.59, -4.38, 18.74], [-7.16, -3.52, 19.59], [-8.59, -1.33, 20.07], [-7.16, -2.19, 20.93], [-8.59, -3.05, 21.78], [-7.16, -0.86, 22.26], [-8.59, -4.38, 23.12], [-7.15, -3.55, 24.0], [-8.56, -1.33, 24.51], [-7.13, -2.26, 25.34], [-8.63, -3.09, 26.14], [-7.16, -1.02, 26.76], [-8.58, -4.27, 27.49], [-7.28, -3.56, 28.48], [-5.73, -1.59, 6.77], [-4.3, -2.12, 7.75], [-5.72, -3.19, 8.52], [-4.29, -0.93, 9.14], [-5.72, -4.38, 9.95], [-4.29, -3.53, 10.8], [-5.73, -1.34, 11.31], [-4.29, -2.19, 12.17], [-5.72, -3.05, 13.02], [-4.29, -0.86, 13.5], [-5.72, -4.38, 14.36], [-4.29, -3.52, 15.21], [-5.72, -1.33, 15.69], [-4.29, -2.19, 16.55], [-5.72, -3.05, 17.4], [-4.29, -0.86, 17.88], [-5.72, -4.38, 18.74], [-4.29, -3.52, 19.59], [-5.72, -1.33, 20.07], [-4.29, -2.19, 20.93], [-5.72, -3.05, 21.78], [-4.29, -0.86, 22.26], [-5.72, -4.38, 23.12], [-4.29, -3.55, 24.0], [-5.72, -1.35, 24.54], [-4.31, -2.26, 25.35], [-5.72, -3.16, 26.24], [-4.29, -1.04, 26.82], [-5.73, -4.36, 27.84], [-4.1, -3.6, 28.49], [-8.59, -5.97, 6.77], [-7.16, -6.5, 7.75], [-8.59, -7.58, 8.52], [-7.16, -5.31, 9.14], [-5.72, -0.0, 9.95], [-7.16, -7.91, 10.8], [-8.59, -5.72, 11.31], [-7.16, -6.57, 12.17], [-8.59, -7.43, 13.02], [-7.16, -5.24, 13.5], [-5.72, 0.0, 14.36], [-7.16, -7.9, 15.21], [-8.59, -5.71, 15.69], [-7.16, -6.57, 16.55], [-8.59, -7.43, 17.4], [-7.16, -5.24, 17.88], [-5.72, 0.0, 18.74], [-7.16, -7.9, 19.59], [-8.59, -5.71, 20.07], [-7.16, -6.57, 20.93], [-8.59, -7.43, 21.78], [-7.16, -5.24, 22.26], [-5.72, 0.0, 23.12], [-7.16, -7.91, 24.01], [-8.58, -5.7, 24.51], [-7.16, -6.56, 25.35], [-8.62, -7.51, 26.14], [-7.19, -5.39, 26.86], [-8.6, -8.74, 27.47], [-7.21, -7.98, 28.36], [-2.86, -1.59, 6.77], [-1.43, -2.12, 7.75], [-2.86, -3.19, 8.52], [-1.43, -0.93, 9.14], [-2.86, -4.38, 9.95], [-1.43, -3.53, 10.8], [-2.86, -1.34, 11.31], [-1.43, -2.19, 12.17], [-2.86, -3.05, 13.02], [-1.43, -0.86, 13.5], [-2.86, -4.38, 14.36], [-1.43, -3.52, 15.21], [-2.86, -1.33, 15.69], [-1.43, -2.19, 16.55], [-2.86, -3.05, 17.4], [-1.43, -0.86, 17.88], [-2.86, -4.38, 18.74], [-1.43, -3.52, 19.59], [-2.86, -1.33, 20.07], [-1.43, -2.19, 20.93], [-2.86, -3.05, 21.78], [-1.43, -0.86, 22.26], [-2.86, -4.38, 23.12], [-1.43, -3.53, 23.98], [-2.89, -1.33, 24.51], [-1.43, -2.17, 25.26], [-2.82, -3.1, 26.13], [-1.44, -0.99, 26.76], [-2.85, -4.35, 27.42], [-1.47, -3.97, 28.62], [-5.73, -5.97, 6.77], [-4.3, -6.5, 7.75], [-5.72, -7.58, 8.52], [-4.29, -5.31, 9.14], [-2.86, -0.0, 9.95], [-4.29, -7.91, 10.8], [-5.73, -5.72, 11.31], [-4.29, -6.57, 12.17], [-5.72, -7.43, 13.02], [-4.29, -5.24, 13.5], [-2.86, 0.0, 14.36], [-4.29, -7.9, 15.21], [-5.72, -5.71, 15.69], [-4.29, -6.57, 16.55], [-5.72, -7.43, 17.4], [-4.29, -5.24, 17.88], [-2.86, 0.0, 18.74], [-4.29, -7.9, 19.59], [-5.72, -5.71, 20.07], [-4.29, -6.57, 20.93], [-5.72, -7.43, 21.78], [-4.29, -5.24, 22.26], [-2.86, 0.0, 23.12], [-4.29, -7.92, 24.01], [-5.73, -5.7, 24.54], [-4.3, -6.57, 25.34], [-5.7, -7.48, 26.19], [-4.27, -5.39, 26.84], [-5.75, -8.7, 27.53], [-4.28, -8.3, 28.61], [-2.86, -5.97, 6.77], [-10.02, -6.5, 7.75], [-2.86, -7.58, 8.52], [-10.02, -5.31, 9.14], [-8.59, -0.0, 9.95], [-10.02, -7.91, 10.8], [-2.86, -5.72, 11.31], [-10.02, -6.57, 12.17], [-2.86, -7.43, 13.02], [-10.02, -5.24, 13.5], [-8.59, 0.0, 14.36], [-10.02, -7.9, 15.21], [-2.86, -5.71, 15.69], [-10.02, -6.57, 16.55], [-2.86, -7.43, 17.4], [-10.02, -5.24, 17.88], [-8.59, 0.0, 18.74], [-10.02, -7.9, 19.59], [-2.86, -5.71, 20.07], [-10.02, -6.57, 20.93], [-2.86, -7.43, 21.78], [-10.02, -5.24, 22.26], [-8.59, 0.0, 23.12], [-10.02, -7.92, 23.99], [-2.87, -5.71, 24.52], [-10.02, -6.59, 25.29], [-2.86, -7.49, 26.19], [-10.0, -5.38, 26.74], [-2.86, -8.75, 27.48], [-10.04, -8.22, 28.52], [-5.15, -5.92, 49.23], [-6.66, -3.03, 48.44], [-8.11, -7.37, 48.45], [-7.51, -0.33, 47.21], [-9.0, -4.66, 47.17], [-3.15, -6.27, 46.35], [-1.65, -1.85, 46.3], [-4.79, -3.4, 45.41], [-6.26, -7.83, 45.39], [-6.44, -0.61, 44.27], [-7.87, -5.0, 44.27], [-10.55, -6.56, 43.32], [-9.12, -2.18, 43.32], [-3.13, -3.79, 42.26], [-4.56, -8.18, 42.26], [-4.79, -0.99, 41.3], [-6.22, -5.37, 41.3], [-9.3, -6.96, 40.34], [-7.87, -2.57, 40.34], [-1.89, -4.19, 39.28], [-3.32, -8.57, 39.28], [-3.06, -1.43, 38.22], [-4.49, -5.81, 38.22], [-7.58, -7.39, 37.27], [-6.15, -3.0, 37.27], [-9.23, -4.59, 36.31], [-7.8, -0.21, 36.31], [-1.82, -1.82, 35.25], [-3.25, -6.2, 35.25], [-5.77, -7.8, 34.19], [-4.34, -3.43, 34.18], [-7.39, -4.96, 33.33], [-6.14, -0.62, 33.42], [-9.07, -2.26, 32.31], [-10.59, -6.47, 32.41], [-4.36, -8.29, 31.17], [-3.02, -3.72, 30.85], [-5.59, -5.52, 30.32], [-4.21, -0.96, 30.83], [-8.63, -6.51, 29.9]], "relaxed_positions_A": [[-8.59, -1.59, 6.77], [-7.16, -2.12, 7.75], [-8.59, -3.19, 8.52], [-7.16, -0.93, 9.14], [-8.59, -4.38, 9.95], [-7.16, -3.53, 10.8], [-8.59, -1.34, 11.31], [-7.16, -2.19, 12.17], [-8.59, -3.05, 13.02], [-7.16, -0.86, 13.5], [-8.59, -4.38, 14.36], [-7.16, -3.52, 15.21], [-8.59, -1.33, 15.69], [-7.16, -2.19, 16.55], [-8.59, -3.05, 17.4], [-7.16, -0.86, 17.88], [-8.59, -4.38, 18.74], [-7.16, -3.52, 19.59], [-8.59, -1.33, 20.07], [-7.16, -2.19, 20.93], [-8.59, -3.05, 21.78], [-7.16, -0.86, 22.26], [-8.59, -4.38, 23.12], [-7.15, -3.52, 23.94], [-8.58, -1.32, 24.45], [-7.13, -2.24, 25.25], [-8.6, -3.1, 26.05], [-7.18, -1.04, 26.72], [-8.56, -4.21, 27.43], [-7.23, -3.63, 28.47], [-5.73, -1.59, 6.77], [-4.3, -2.12, 7.75], [-5.72, -3.19, 8.52], [-4.29, -0.93, 9.14], [-5.72, -4.38, 9.95], [-4.29, -3.53, 10.8], [-5.73, -1.34, 11.31], [-4.29, -2.19, 12.17], [-5.72, -3.05, 13.02], [-4.29, -0.86, 13.5], [-5.72, -4.38, 14.36], [-4.29, -3.52, 15.21], [-5.72, -1.33, 15.69], [-4.29, -2.19, 16.55], [-5.72, -3.05, 17.4], [-4.29, -0.86, 17.88], [-5.72, -4.38, 18.74], [-4.29, -3.52, 19.59], [-5.72, -1.33, 20.07], [-4.29, -2.19, 20.93], [-5.72, -3.05, 21.78], [-4.29, -0.86, 22.26], [-5.72, -4.38, 23.12], [-4.29, -3.54, 23.97], [-5.72, -1.31, 24.48], [-4.3, -2.24, 25.3], [-5.74, -3.12, 26.13], [-4.33, -1.04, 26.75], [-5.73, -4.4, 27.64], [-4.19, -3.61, 28.61], [-8.59, -5.97, 6.77], [-7.16, -6.5, 7.75], [-8.59, -7.58, 8.52], [-7.16, -5.31, 9.14], [-5.72, -0.0, 9.95], [-7.16, -7.91, 10.8], [-8.59, -5.72, 11.31], [-7.16, -6.57, 12.17], [-8.59, -7.43, 13.02], [-7.16, -5.24, 13.5], [-5.72, 0.0, 14.36], [-7.16, -7.9, 15.21], [-8.59, -5.71, 15.69], [-7.16, -6.57, 16.55], [-8.59, -7.43, 17.4], [-7.16, -5.24, 17.88], [-5.72, 0.0, 18.74], [-7.16, -7.9, 19.59], [-8.59, -5.71, 20.07], [-7.16, -6.57, 20.93], [-8.59, -7.43, 21.78], [-7.16, -5.24, 22.26], [-5.72, 0.0, 23.12], [-7.16, -7.9, 23.99], [-8.58, -5.66, 24.51], [-7.16, -6.59, 25.35], [-8.58, -7.45, 26.19], [-7.18, -5.34, 26.84], [-8.64, -8.94, 27.54], [-7.13, -8.4, 28.71], [-2.86, -1.59, 6.77], [-1.43, -2.12, 7.75], [-2.86, -3.19, 8.52], [-1.43, -0.93, 9.14], [-2.86, -4.38, 9.95], [-1.43, -3.53, 10.8], [-2.86, -1.34, 11.31], [-1.43, -2.19, 12.17], [-2.86, -3.05, 13.02], [-1.43, -0.86, 13.5], [-2.86, -4.38, 14.36], [-1.43, -3.52, 15.21], [-2.86, -1.33, 15.69], [-1.43, -2.19, 16.55], [-2.86, -3.05, 17.4], [-1.43, -0.86, 17.88], [-2.86, -4.38, 18.74], [-1.43, -3.52, 19.59], [-2.86, -1.33, 20.07], [-1.43, -2.19, 20.93], [-2.86, -3.05, 21.78], [-1.43, -0.86, 22.26], [-2.86, -4.38, 23.12], [-1.43, -3.51, 23.93], [-2.89, -1.29, 24.46], [-1.47, -2.19, 25.22], [-2.85, -3.04, 26.09], [-1.41, -1.0, 26.67], [-2.84, -4.41, 27.48], [-1.43, -3.81, 28.67], [-5.73, -5.97, 6.77], [-4.3, -6.5, 7.75], [-5.72, -7.58, 8.52], [-4.29, -5.31, 9.14], [-2.86, -0.0, 9.95], [-4.29, -7.91, 10.8], [-5.73, -5.72, 11.31], [-4.29, -6.57, 12.17], [-5.72, -7.43, 13.02], [-4.29, -5.24, 13.5], [-2.86, 0.0, 14.36], [-4.29, -7.9, 15.21], [-5.72, -5.71, 15.69], [-4.29, -6.57, 16.55], [-5.72, -7.43, 17.4], [-4.29, -5.24, 17.88], [-2.86, 0.0, 18.74], [-4.29, -7.9, 19.59], [-5.72, -5.71, 20.07], [-4.29, -6.57, 20.93], [-5.72, -7.43, 21.78], [-4.29, -5.24, 22.26], [-2.86, 0.0, 23.12], [-4.3, -7.9, 23.99], [-5.75, -5.67, 24.52], [-4.34, -6.57, 25.35], [-5.74, -7.44, 26.17], [-4.34, -5.37, 26.8], [-5.73, -8.94, 27.49], [-4.24, -8.31, 28.52], [-2.86, -5.97, 6.77], [-10.02, -6.5, 7.75], [-2.86, -7.58, 8.52], [-10.02, -5.31, 9.14], [-8.59, -0.0, 9.95], [-10.02, -7.91, 10.8], [-2.86, -5.72, 11.31], [-10.02, -6.57, 12.17], [-2.86, -7.43, 13.02], [-10.02, -5.24, 13.5], [-8.59, 0.0, 14.36], [-10.02, -7.9, 15.21], [-2.86, -5.71, 15.69], [-10.02, -6.57, 16.55], [-2.86, -7.43, 17.4], [-10.02, -5.24, 17.88], [-8.59, 0.0, 18.74], [-10.02, -7.9, 19.59], [-2.86, -5.71, 20.07], [-10.02, -6.57, 20.93], [-2.86, -7.43, 21.78], [-10.02, -5.24, 22.26], [-8.59, 0.0, 23.12], [-10.01, -7.9, 23.98], [-2.85, -5.66, 24.54], [-9.98, -6.55, 25.32], [-2.87, -7.46, 26.19], [-9.96, -5.36, 26.78], [-2.85, -8.8, 27.34], [-10.16, -8.28, 28.62], [-4.93, -5.89, 48.83], [-6.43, -3.01, 48.04], [-7.88, -7.34, 48.05], [-7.28, -0.31, 46.81], [-8.78, -4.63, 46.77], [-2.92, -6.24, 45.95], [-1.43, -1.82, 45.9], [-4.56, -3.38, 45.01], [-6.04, -7.81, 44.99], [-6.21, -0.58, 43.87], [-7.65, -4.98, 43.87], [-10.33, -6.54, 42.92], [-8.89, -2.16, 42.92], [-2.91, -3.77, 41.86], [-4.34, -8.15, 41.86], [-4.57, -0.97, 40.9], [-6.0, -5.35, 40.9], [-9.08, -6.93, 39.94], [-7.64, -2.55, 39.94], [-1.67, -4.17, 38.88], [-3.1, -8.55, 38.88], [-2.84, -1.4, 37.82], [-4.27, -5.78, 37.82], [-7.36, -7.36, 36.86], [-5.93, -2.98, 36.86], [-9.0, -4.56, 35.9], [-7.57, -0.18, 35.9], [-1.6, -1.8, 34.84], [-3.03, -6.18, 34.84], [-5.54, -7.86, 33.53], [-4.17, -3.34, 33.8], [-7.13, -4.83, 33.03], [-5.97, -0.52, 33.07], [-8.76, -2.12, 31.93], [-10.11, -6.06, 32.05], [-3.25, -8.11, 30.41], [-2.77, -3.38, 30.48], [-5.4, -5.62, 30.21], [-3.66, 0.29, 30.77], [-8.52, -6.3, 29.21]], "largest_force_eV_per_A": 0.821}, "notes_on_the_results": {"warnings": ["KLaTe₂'s bare levels, and so the dipole, are those of its partly filled plane, and may be far from a real surface's. So may the line-up, where the crystals hardly bond.", "The joined cell has rearranged, moving an atom of Te in KLaTe₂ by 1.7 Å, and another search could end elsewhere.", "Relaxation hadn't settled in the joined cell (0.82 eV/Å)."]}, "run_times": ["structure search with the learned potential PET-MAD and D3 (220 atoms): 580 s on 16 vCPUs (AMD EPYC).", "r²SCAN+rVV10 potentials and edges of a bulk crystal in our DFT code, 2 runs (4 to 6 atoms): 5 to 7 s each on 16 vCPUs (AMD EPYC).", "HSE06 band edges of a bulk crystal in our DFT code, 2 runs (4 to 6 atoms): 9 to 12 s each on 16 vCPUs (AMD EPYC).", "r²SCAN+rVV10 relaxation of a slab in our DFT code, 5 runs (40 to 220 atoms): 56 to 4,039 s each on 16 vCPUs (Intel Xeon).", "r²SCAN+rVV10 single point of a slab in our DFT code (220 atoms): 495 s on 60 vCPUs (Intel Xeon).", "r²SCAN+rVV10 single point of a slab in our DFT code, 2 runs (40 to 180 atoms): 19 to 320 s each on 16 vCPUs (AMD EPYC, Intel Xeon)."]}